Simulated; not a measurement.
{"formula": "Na4BiInO6", "space_group": "C2", "property": "Bader charges", "method": {"name": "r²SCAN, with Bader's analysis of the density", "program": "our DFT code", "known_error": "In our tests on over 100 crystals, our DFT code's and VASP's mean charges of an element differed by 0.01 e in the median, and by about 0.3 e at most, in perchlorates, where our DFT code's match a calculation with all the electrons."}, "notes": ["A Bader charge is not an oxidation state: in a salt it's usually smaller, and in an alloy it also counts how the atoms share the space.", "Our own script averages the atoms' charges, and gives any maximum of the density on a bond between two like atoms of a non-metal or metalloid to those atoms.", "The values leave out spin–orbit coupling.", "The remaining notes are on the crystal's structure and ground state.", "The gap of an oxide of Zn, Cd, In or tetravalent Sn in r²SCAN is often half the real one."], "structure": {"cell": {"a": 5.667, "b": 9.795, "c": 5.787, "beta": 109.36}, "sites": [["Na", "2a", 0, 0, 0], ["Na", "2a", 0, 0.3178, 0], ["Na", "2a", 0, 0.6609, 0], ["Na", "2b", 0, 0.1593, 0.5], ["Bi", "2b", 0, 0.492, 0.5], ["In", "2b", 0, 0.8265, 0.5], ["O", "4c", 0.2113, 0.6548, 0.7197], ["O", "4c", 0.2369, 0.4804, 0.2826], ["O", "4c", 0.2486, 0.3431, 0.7199]], "relaxed_in": "r²SCAN", "starting_structure": "a guess, made by putting other elements into another crystal's structure, and relaxing or resizing it with learned potentials"}, "values": {"mean_charges_e": {"Na": 0.87, "Bi": 2.49, "In": 1.89, "O": -1.31}, "mean_basin_volumes_Å3": {"Na": 8.0, "Bi": 12.8, "In": 12.1, "O": 15.8}}, "ground_state": {"method": "r²SCAN", "program": "our DFT code", "energy_above_hull_meV_per_atom": 0, "magnetic_order": "none"}, "run_times": {"this_property": ["Our DFT code, r²SCAN single point with Bader charges (12 atoms, 256 k-points): 28 s on 4 vCPUs (AMD EPYC)."]}}